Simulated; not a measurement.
{"formula": "Ba3LaScS6", "space_group": "R-3c", "property": "lattice thermal conductivity", "of": {"temperature_K": 300}, "method": {"name": "the phonons' Boltzmann equation with three-phonon, four-phonon and isotope scattering, and wave-like tunnelling between branches, on forces from r²SCAN+rVV10", "program": "The DFT code, phono3py 4.13 and FourPhonon 1.3, with our own scripts for the force constants", "known_error": "In our test of r²SCAN near 300 K on 44 crystals that are bonded in three dimensions, it lay typically 13% above single crystals' measured values and 50% above polycrystals', and one in ten was off by a factor of 2."}, "notes": ["La and Sc are ordered here on sites with like surroundings, over which a real sample may mix them at random. The conductivity is the ordered model's. Scattering by disorder is left out, so the disordered alloy's may be several times lower, above all where it mixes unlike masses.", "The conductivity is a mean over directions, for the perfect lattice as it is at 0 K, whether or not that survives to this temperature.", "The force constants were fitted to the forces in 64 randomly displaced supercells, with Born charges found by perturbation theory with r²SCAN.", "The strongest bonds set the cubic forces' share, which says little of a loosely held atom.", "The carriers' medians are weighted by the heat that each mode carries, and that of the free path needn't be the product of the other two. These medians follow whichever modes still carry the heat, so more scattering can raise them.", "Branches are counted from the lowest at each wavevector.", "The phonons' mesh has 375 wavevectors, and a listed mode's share of the heat is that of all its equivalent wavevectors together. The modes nearest Γ also stand for the longer waves that the mesh misses, so their shares, and those of the lowest frequencies, depend on the mesh.", "Tunnelling between branches is in the conductivity, and is left out of the shares of the heat and of the medians.", "Wavevectors q are in the reciprocal axes of the conventional cell.", "The remaining notes are on the crystal's structure and ground state.", "The gap in r²SCAN+rVV10 is typically 20 to 30% too narrow, by our tests."], "structure": {"cell": {"a": 12.09, "c": 14.207}, "sites": [["Ba", "18e", 0.3749, 0, 0.25], ["La", "6a", 0, 0, 0.25], ["Sc", "6b", 0, 0, 0], ["S", "36f", 0.0241, 0.1827, 0.3899]], "relaxed_in": "r²SCAN+rVV10", "starting_structure": "a guess, made by putting other elements into another crystal's structure, and relaxing or resizing it with learned potentials"}, "values": {"conductivity_W_per_m_K": 2.1, "conductivity_by_axis_W_per_m_K": {"a": 1.8, "b": 1.8, "c": 2.6}, "isotopically_pure_conductivity_W_per_m_K": 2.1, "conductivity_in_100_nm_grains_W_per_m_K": 1.4, "conductivity_by_axis_within_one_100_nm_grain_W_per_m_K": {"a": 1.2, "b": 1.2, "c": 1.8}, "frequency_below_which_heat_is_carried_in_100_nm_grains_cm-1": {"50%": 48, "90%": 165}, "percent_of_heat_by_the_lowest_three_branches_in_100_nm_grains": 65, "lattice_thermal_diffusivity_mm2_per_s": 1.5, "isochoric_heat_capacity_MJ_per_m3_K": 1.43, "heat_carriers": {"median_free_path_nm": 37, "median_speed_km_per_s": 2.5, "median_lifetime_ps": 15, "percent_of_heat_capacity_that_carries_half_the_heat": 0.59}, "frequency_below_which_heat_is_carried_cm-1": {"50%": 37, "90%": 123}, "percent_of_heat_by_frequency_cm-1": {"0 to 20": 11, "20 to 40": 43, "40 to 60": 22, "60 to 80": 6, "80 to 100": 4, "100 to 120": 3, "120 to 140": 2, "140 to 160": 1, "160 to 180": 1, "180 to 200": 1, "over 200": 5}, "percent_of_heat_by_branch": {"1": 22, "2": 27, "3": 27, "4": 2, "5": 2, "6": 1, "7 to 66": 19}, "modes_that_carry_the_most_heat": [{"branch": 3, "at": "q = (1/5, 0, 0)", "equivalent_wavevectors": 6, "frequency_cm-1": 28, "speed_km_per_s": 4.3, "lifetime_ps": 37, "percent_of_heat": 8.1}, {"branch": 3, "at": "q = (0, 0, 1/5)", "equivalent_wavevectors": 2, "frequency_cm-1": 25, "speed_km_per_s": 5.2, "lifetime_ps": 51, "percent_of_heat": 3.9}, {"branch": 2, "at": "q = (1/5, 0, 1/5)", "equivalent_wavevectors": 6, "frequency_cm-1": 23, "speed_km_per_s": 2.8, "lifetime_ps": 50, "percent_of_heat": 3.5}, {"branch": 3, "at": "q = (1/5, 0, 1/5)", "equivalent_wavevectors": 6, "frequency_cm-1": 37, "speed_km_per_s": 4.5, "lifetime_ps": 18, "percent_of_heat": 3.5}, {"branch": 2, "at": "q = (0, 1/5, 1/5)", "equivalent_wavevectors": 6, "frequency_cm-1": 23, "speed_km_per_s": 2.8, "lifetime_ps": 49, "percent_of_heat": 3.4}, {"branch": 1, "at": "q = (1/5, 0, 0)", "equivalent_wavevectors": 6, "frequency_cm-1": 16, "speed_km_per_s": 2.5, "lifetime_ps": 44, "percent_of_heat": 3.2}, {"branch": 3, "at": "q = (0, 1/5, 1/5)", "equivalent_wavevectors": 6, "frequency_cm-1": 36, "speed_km_per_s": 4.4, "lifetime_ps": 17, "percent_of_heat": 3.0}, {"branch": 2, "at": "q = (1/5, 0, 0)", "equivalent_wavevectors": 6, "frequency_cm-1": 18, "speed_km_per_s": 2.7, "lifetime_ps": 35, "percent_of_heat": 3.0}], "heat_capacity_weighted_anharmonic_linewidth_percent_of_frequency": 2.1, "cubic_forces_at_classical_thermal_displacements_percent_of_harmonic": 16, "four_phonon_percent_of_heat_carrying_phonons_scattering": 4, "tunnelling_percent_of_conductivity": 10}, "ground_state": {"method": "r²SCAN+rVV10", "program": "dft", "energy_above_hull_meV_per_atom": 0, "magnetic_order": "none"}, "notes_on_the_results": {"notes": ["The conductivity would be 4% higher without four-phonon scattering, and unchanged in the relaxation-time approximation.", "Our own correction for the longest sound waves, which phono3py's mesh samples poorly, gives 14% of the conductivity.", "The grains' walls are taken to scatter every phonon. The conductivity in grains includes 0.21 W/(m K) of tunnelling, which was calculated again with the walls' scattering added to the modes' widths. The values by axis within one grain include tunnelling.", "Tunnelling isn't calculated again for the mean values without four-phonon scattering and with one isotope of each element, but is held at 0.21 W/(m K).", "By the fitted force constants, the lowest optical mode at Γ is 61 cm⁻¹, with 49% of its kinetic energy on La, 35% on Ba and 16% on S; and the lowest mode of the waves that double the cell, at q = (1/2, 0, 1/2), is 46 cm⁻¹, moving the atoms mostly perpendicular to c, with 54% of its kinetic energy on Ba, 23% on La and 19% on S. A mode can be low because its atoms are heavy, so these shares needn't show which atom is held most loosely.", "A separate calculation of its harmonic spectrum, by frozen waves, found no imaginary mode at its own wavevectors."]}, "run_times": {"this_property": ["Drawing of randomly displaced supercells: 2 s on 4 vCPUs (AMD EPYC).", "r²SCAN+rVV10 single point, 68 runs: from 9 s (66 atoms, 4 k-points) to 64 s (110 atoms, 2×2×2 k-mesh) on 16 vCPUs (AMD EPYC), summing to 26 min.", "r²SCAN DFPT permittivity and Born charges with their ground state (22 atoms, 32 k-points, further k-points of its own for the field's response): 24 s on 16 vCPUs (AMD EPYC).", "phono3py and FourPhonon, phonon Boltzmann transport with three-phonon scattering and randomly sampled four-phonon processes, after a fit of force constants to given forces (22 atoms, 375 three-phonon q-points): 6.2 min on 16 vCPUs (Intel Xeon).", "Together these used 8.7 vCPU-hours."]}}